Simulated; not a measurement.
{"material": "P6/mmm HfB₂(11-20) on P-1 CaGe₂O₅(100)", "family": "metals on semiconductors and insulators", "design": {"substrate": "CaGe2O5", "film": "HfB2", "fit": 1}, "method": "One abrupt interface between two stoichiometric slabs in vacuum, at 0 K, with the film strained to the substrate. Indices are on the axes of each space group's standard setting. Each crystal was relaxed beforehand in r²SCAN+rVV10 in VASP. The learned potential PET-MAD ranked its faces and endings, and with D3 chose the arrangement, and but for magnetic metals and some other magnets set the film's thinning and inner displacements and each slab's far face, which DFT holds as they are. r²SCAN+rVV10 in our DFT code (PAW, 480 eV, dipole correction) relaxed up to 6 Å on each side of the interface, and the same atoms of each slab alone, for up to three pairs of endings. The values are those of the pair with the highest work of separation less the cost of its two cuts, which is the potential's less what the bare slabs gain in DFT. Band edges are those of the unstrained bulk crystals in HSE06, plus any spin–orbit shift from r²SCAN in VASP, lined up by the atoms' potentials in each slab's middle, and followed to the interface along any field there.", "check_against_measurements": {"summary": "The barriers were compared with published measurements on 249 pairs, whatever face was measured and with a pair's two barriers related by its measured gap, and were 0.45 eV off for electrons and 0.53 for holes (root mean square), with the largest misses on wide gaps. Their differences between two substrates under one metal beat predicting none, though for electrons only narrowly without the gaps of over 5 eV, but those between two metals on one substrate didn't: they were 0.44 eV off against 0.38, though 70% of those measured at 0.2 eV or more had the right sign. The works were compared with those of 62 pairs, mostly from liquid drops on ceramics or glass and then raised by 28% (the median by which the solid metals' calculated surface energies exceed their liquids' measured surface tensions), and were 0.76 J/m² too high on average, most of all on nitrides, SiC and diamond, and their differences were worse than predicting none (1.04 against 0.54 J/m²). The dipole is unchecked. Where two metals' barriers were calculated to differ by 0.65 eV or more, the measured difference was typically a third of that, so a ranking of metals is the calculation's, and may not hold in real contacts. The 25 electron barriers that were calculated at 0.6 eV or less, with 1.5 eV or more for holes, were 0.5 eV too low on average. About a fifth of the library was added after this comparison: most of its magnets, ordered alloys and semimetals, every crystal of over 24 atoms, and those with Pr, Nd or a noble gas. Eleven electron barriers with those metals, seven of them Cr's, were then 0.77 eV off, or 0.43 without Cr on BN, which was 2.2 eV too low. Three more were stopped unfinished.", "properties": {"electron barrier": {"bar": "missed, with an error in a change of substrate of 0.63 eV, against a bar of 0.40 and 1.31 for predicting no change", "least_change_taken_as_resolved": "0.65 eV"}, "hole barrier": {"bar": "missed, with an error in a change of substrate of 0.80 eV, against a bar of 0.40 and 1.71 for predicting no change", "least_change_taken_as_resolved": "0.8 eV"}}, "failed": {"a barrier's change between two metals on one substrate": "an error of 0.44 eV, against a bar of 0.40 and 0.38 for predicting no change", "work of separation": "an error in a change of 1.04 J/m², against a bar of 0.45 and 0.54 for predicting no change"}}, "known_limit": "Against measurements of liquid metals on crystals with a gap, this method's works of separation did worse than predicting no change. They are those of ideal, clean faces, and can be many times the measured ones, above all on diamond, SiC and nitrides.", "warnings": ["Nothing tests how far the two crystals would react in time, or whether this interface could be grown. Other faces, endings or oxygen contents can give very different values."], "caution": "Some of these results are doubtful; see the notes after them.", "substrate": {"formula": "CaGe2O5", "space_group": "P-1", "lattice_lengths_A": [5.413, 5.526, 6.858], "face": "(100)", "cells_in_the_ending": 1, "outer_planes_before_relaxing": "O, CaGeO at 1.5 Å, O at 1.8 Å, O₂ at 2.7 Å", "on_the_relaxed_bare_face": "each element's outermost atom lies at a depth of 0.0 Å for O, 1.0 Å for Ca and 1.2 Å for Ge", "hse06_gap_eV": 4.67, "r2scan_rvv10_gap_without_spin_orbit_coupling_eV": 3.48, "spin_orbit_coupling_included": true, "bare_ionisation_energy_eV": 8.71, "bare_electron_affinity_eV": 4.04}, "film": {"formula": "HfB2", "space_group": "P6/mmm", "lattice_lengths_A": [3.133, 3.133, 3.475], "face": "(11-20)", "cells_in_the_ending": 1, "outer_planes_before_relaxing": "HfB₂, HfB₂ at 1.6 Å", "on_the_relaxed_bare_face": "each element's outermost atom lies at a depth of 0.0 Å for Hf and 0.1 Å for B", "note": "The lattice lengths are the unstrained crystal's, and the bare levels the strained film's.", "bare_work_function_eV": 4.42}, "fit": "4 cells of HfB₂(11-20) on 2 of CaGe₂O₅(100), with [0001] along [001], in 73.2 Å² and 224 atoms; the film is strained by +1.3% and −4.1% in the plane and +0.5% along its normal", "values": {"electron_barrier_eV": 1.04, "hole_barrier_eV": 3.63, "work_of_separation_J_per_m2": 2.26, "shortest_distance_across_A": 1.41, "interface_dipole_eV": -0.66}, "standard_errors": {}, "definitions": {"electron_barrier_eV": "The substrate's conduction edge less the Fermi level.", "hole_barrier_eV": "The Fermi level less the substrate's valence edge.", "work_of_separation_J_per_m2": "The energy to part the interface into two relaxed slabs, with the film still strained.", "shortest_distance_across_A": "The shortest distance between an atom of the substrate and one of the film.", "interface_dipole_eV": "How far joining raises the film's levels against the substrate's, from where a common vacuum level puts them."}, "search": ["the learned potential PET-MAD, with D3's dispersion, relaxed 30 placings of 3 pairs of endings, and has a work of separation of 2.31 J/m² for this one", "CaGe₂O₅ ends, before relaxing and in one cell of its face, in O, CaGeO at 1.5 Å, O at 1.8 Å, O₂ at 2.7 Å", "HfB₂ ends, before relaxing and in one cell of its face, in HfB₂, HfB₂ at 1.6 Å"], "other_endings": ["in the same DFT with CaGe₂O₅ ending in GeO₂, O₂ at 1.2 Å, Ge₂ at 1.5 Å, O₂ at 1.9 Å, which ranks 0.11 J/m² behind: electron barrier 0.96 eV, hole barrier 3.71 eV, dipole −1.71 eV and work of separation 2.31 J/m², with a bare ionisation energy of 9.84 eV for CaGe₂O₅ and B–O nearest across (its joined cell's furthest atom, of Ge, moved 1.35 Å; less sure, for a rearranged joined cell and the start of a reaction or of mixing)", "in the same DFT with CaGe₂O₅ ending in CaO, CaO at 1.5 Å, GeO₂ at 1.8 Å, O₂ at 2.9 Å, which ranks 0.81 J/m² behind: electron barrier 1.54 eV, hole barrier 3.13 eV, dipole +2.23 eV and work of separation 1.62 J/m², with a bare ionisation energy of 5.32 eV for CaGe₂O₅ and Hf–O nearest across (its joined cell's furthest atom, of O, moved 1.54 Å; less sure, for a rearranged joined cell and the start of a reaction or of mixing)"], "bonding": "shortest distance across 1.41 Å (B–O, the film's atom first); contacts within 1.17 times their covalent radii and 0.7 Å of both atoms' shortest: B–O 1.4 per nm² at 1.41 Å, Hf–O 5.5 per nm² at 1.99–2.32 Å, B–Ge 2.7 per nm² at 2.08–2.21 Å, B–Ca 5.5 per nm² at 2.58–2.78 Å", "structure": {"cell_A": [[-1.765, 6.627, 0.0], [-11.051, 0.0, 0.0], [0.0, 0.0, 46.08]], "symbols": "O Ca Ge O O O O Ge Ge O O O O Ge Ca O O Ca Ge O O O O Ge Ge O O O O Ge Ca O O Ca Ge O O O O Ge Ge O O O O Ge Ca O O Ca Ge O O O O Ge Ge O O O O Ge Ca O O Ca Ge O O O O Ge Ge O O O O Ge Ca O O Ca Ge O O O O Ge Ge O O O O Ge Ca O O Ca Ge O O O O Ge Ge O O O O Ge Ca O O Ca Ge O O O O Ge Ge O O O O Ge Ca O Hf B B Hf B B Hf B B Hf B B Hf B B Hf B B Hf B B Hf B B Hf B B Hf B B Hf B B Hf B B Hf B B Hf B B Hf B B Hf B B Hf B B Hf B B Hf B B Hf B B Hf B B Hf B B Hf B B Hf B B Hf B B Hf B B Hf B B Hf B B Hf B B Hf B B Hf B B Hf B B", "substrate_atoms": 128, "positions_from_the_learned_potential_A": [[-3.09, 0.92, 6.83], [-3.66, 2.8, 7.9], [-4.53, 6.35, 7.99], [-3.13, 5.21, 8.0], [-5.78, 5.15, 8.33], [-2.54, 0.82, 9.42], [-1.78, 3.25, 9.03], [-1.05, 1.82, 9.79], [-1.8, 5.15, 9.32], [-5.5, 0.38, 9.64], [-4.85, 2.69, 9.99], [-3.17, 4.96, 10.77], [-6.13, 5.05, 11.01], [-4.67, 4.09, 11.06], [-3.84, 0.79, 11.23], [-1.59, 2.13, 11.5], [-4.35, 3.32, 12.65], [-2.13, 4.5, 12.84], [-1.21, 1.3, 12.98], [-5.3, 0.31, 13.03], [-2.62, 0.29, 13.24], [-1.07, 2.62, 14.14], [-5.87, 5.02, 14.18], [-4.94, 3.5, 14.52], [-4.05, 0.18, 14.52], [-4.0, 1.97, 14.86], [-3.27, 4.38, 14.9], [-5.49, 0.08, 15.8], [-2.81, 0.06, 16.01], [-3.14, 5.69, 16.06], [-2.22, 2.5, 16.2], [-5.52, 3.67, 16.39], [-2.76, 4.89, 17.58], [-6.07, 6.06, 17.77], [-5.15, 2.87, 17.91], [-3.71, 1.87, 17.96], [-1.03, 1.86, 18.18], [-5.01, 4.18, 19.07], [-4.28, 6.58, 19.11], [-3.35, 5.06, 19.45], [-2.47, 1.75, 19.45], [-2.42, 3.54, 19.79], [-1.69, 5.94, 19.84], [-3.9, 1.64, 20.73], [-1.22, 1.63, 20.94], [-5.31, 0.63, 20.99], [-6.16, 4.06, 21.13], [-4.0, 5.18, 21.32], [-6.62, 6.43, 22.51], [-2.67, 1.07, 22.72], [-3.63, 4.43, 22.86], [-2.19, 3.44, 22.87], [-5.07, 3.55, 23.34], [-3.44, 5.84, 23.89], [-1.05, 1.6, 24.25], [-7.19, 6.63, 24.22], [-6.57, 3.3, 24.58], [-6.5, 5.19, 25.14], [-3.9, 0.92, 24.75], [-2.71, 3.39, 25.56], [-5.43, 2.91, 26.07], [-3.75, 2.05, 26.12], [-4.19, 5.27, 25.97], [-1.29, 1.89, 27.23], [-8.61, 0.92, 6.83], [-9.19, 2.8, 7.9], [-10.05, 6.35, 7.99], [-8.65, 5.21, 8.0], [-11.3, 5.15, 8.33], [-8.07, 0.82, 9.42], [-7.31, 3.25, 9.03], [-6.57, 1.82, 9.79], [-7.33, 5.15, 9.32], [-11.02, 0.38, 9.64], [-10.37, 2.69, 9.99], [-8.7, 4.96, 10.77], [-11.66, 5.05, 11.01], [-10.19, 4.09, 11.06], [-9.37, 0.79, 11.23], [-7.12, 2.13, 11.5], [-9.87, 3.32, 12.65], [-7.66, 4.5, 12.84], [-6.74, 1.3, 12.98], [-10.82, 0.31, 13.03], [-8.14, 0.29, 13.24], [-6.6, 2.62, 14.14], [-11.39, 5.02, 14.18], [-10.46, 3.5, 14.52], [-9.58, 0.18, 14.52], [-9.53, 1.97, 14.86], [-8.8, 4.38, 14.9], [-11.02, 0.08, 15.8], [-8.33, 0.06, 16.01], [-8.66, 5.69, 16.06], [-7.74, 2.5, 16.2], [-11.05, 3.67, 16.39], [-8.29, 4.89, 17.58], [-11.6, 6.06, 17.77], [-10.68, 2.87, 17.91], [-9.24, 1.87, 17.96], [-6.56, 1.86, 18.18], [-10.54, 4.18, 19.07], [-9.81, 6.58, 19.11], [-8.88, 5.06, 19.45], [-7.99, 1.75, 19.45], [-7.94, 3.54, 19.79], [-7.21, 5.94, 19.84], [-9.43, 1.64, 20.73], [-6.75, 1.63, 20.94], [-10.84, 0.63, 20.99], [-11.68, 4.06, 21.13], [-9.47, 5.2, 21.34], [-10.47, 0.03, 22.58], [-8.32, 1.1, 22.77], [-9.13, 4.38, 22.85], [-7.62, 3.46, 22.94], [-10.5, 3.35, 23.14], [-8.88, 5.76, 23.92], [-6.53, 1.44, 24.26], [-0.02, 0.08, 24.41], [-1.01, 3.39, 24.42], [-11.85, 5.17, 24.46], [-9.48, 1.02, 24.95], [-8.17, 3.33, 25.53], [-10.91, 3.5, 25.94], [-9.48, 2.36, 26.18], [-10.09, 5.7, 25.83], [-2.21, 6.4, 26.16], [-4.23, 6.25, 39.25], [-5.51, 4.03, 39.16], [-2.06, 5.16, 39.16], [-6.77, 5.43, 37.64], [-2.94, 4.87, 37.64], [-4.63, 4.32, 37.64], [-4.23, 6.25, 36.07], [-5.48, 4.05, 36.05], [-2.09, 5.14, 36.05], [-6.77, 5.43, 34.49], [-2.94, 4.87, 34.49], [-4.63, 4.32, 34.49], [-4.23, 6.26, 32.93], [-5.49, 4.05, 32.94], [-2.09, 5.15, 32.94], [-6.77, 5.44, 31.35], [-2.94, 4.88, 31.39], [-4.64, 4.32, 31.39], [-4.24, 6.25, 29.78], [-5.5, 4.05, 29.83], [-2.08, 5.14, 29.81], [-6.83, 5.37, 28.14], [-2.99, 4.79, 28.4], [-4.62, 4.36, 28.39], [-3.34, 2.94, 39.25], [-4.63, 0.71, 39.16], [-1.18, 1.85, 39.16], [-5.89, 2.11, 37.64], [-2.06, 1.56, 37.64], [-3.75, 1.0, 37.64], [-3.34, 2.94, 36.07], [-4.6, 0.73, 36.05], [-1.21, 1.83, 36.05], [-5.89, 2.11, 34.49], [-2.06, 1.56, 34.49], [-3.75, 1.01, 34.49], [-3.35, 2.94, 32.93], [-4.6, 0.73, 32.92], [-1.21, 1.83, 32.93], [-5.89, 2.1, 31.35], [-2.05, 1.56, 31.37], [-3.75, 1.01, 31.33], [-3.36, 2.95, 29.83], [-4.63, 0.76, 29.68], [-1.2, 1.82, 29.82], [-5.93, 2.21, 28.09], [-2.07, 1.55, 28.36], [-3.7, 1.1, 28.11], [-9.31, 4.6, 39.25], [-10.59, 2.37, 39.16], [-7.15, 3.51, 39.16], [-11.85, 3.77, 37.64], [-8.03, 3.22, 37.64], [-9.71, 2.66, 37.64], [-9.31, 4.6, 36.07], [-10.57, 2.39, 36.05], [-7.17, 3.49, 36.05], [-11.85, 3.77, 34.49], [-8.03, 3.22, 34.49], [-9.71, 2.66, 34.49], [-9.31, 4.6, 32.93], [-10.57, 2.38, 32.92], [-7.17, 3.49, 32.94], [-11.85, 3.77, 31.35], [-8.03, 3.22, 31.38], [-9.72, 2.66, 31.34], [-9.32, 4.59, 29.76], [-10.58, 2.36, 29.7], [-7.17, 3.5, 29.84], [-11.88, 3.75, 28.03], [-8.0, 3.22, 28.38], [-9.58, 2.6, 28.25], [-8.43, 1.28, 39.25], [-11.48, 5.68, 39.16], [-6.27, 0.19, 39.16], [-10.97, 0.45, 37.64], [-8.91, 6.53, 37.64], [-10.6, 5.98, 37.64], [-8.43, 1.28, 36.07], [-11.45, 5.7, 36.05], [-6.29, 0.17, 36.05], [-10.97, 0.46, 34.49], [-8.91, 6.53, 34.49], [-10.6, 5.98, 34.49], [-8.43, 1.28, 32.93], [-11.45, 5.7, 32.93], [-6.29, 0.18, 32.92], [-10.97, 0.45, 31.36], [-8.9, 6.53, 31.36], [-10.6, 5.97, 31.37], [-8.42, 1.26, 29.8], [-11.46, 5.69, 29.8], [-6.29, 0.18, 29.72], [-11.05, 0.32, 28.02], [-8.95, 6.53, 28.21], [-10.6, 5.99, 28.31]], "relaxed_positions_A": [[-3.09, 0.92, 6.83], [-3.66, 2.8, 7.9], [-4.53, 6.35, 7.99], [-3.13, 5.21, 8.0], [-5.78, 5.15, 8.33], [-2.54, 0.82, 9.42], [-1.78, 3.25, 9.03], [-1.05, 1.82, 9.79], [-1.8, 5.15, 9.32], [-5.5, 0.38, 9.64], [-4.85, 2.69, 9.99], [-3.17, 4.96, 10.77], [-6.13, 5.05, 11.01], [-4.67, 4.09, 11.06], [-3.84, 0.79, 11.23], [-1.59, 2.13, 11.5], [-4.35, 3.32, 12.65], [-2.13, 4.5, 12.84], [-1.21, 1.3, 12.98], [-5.3, 0.31, 13.03], [-2.62, 0.29, 13.24], [-1.07, 2.62, 14.14], [-5.87, 5.02, 14.18], [-4.94, 3.5, 14.52], [-4.05, 0.18, 14.52], [-4.0, 1.97, 14.86], [-3.27, 4.38, 14.9], [-5.49, 0.08, 15.8], [-2.81, 0.06, 16.01], [-3.14, 5.69, 16.06], [-2.22, 2.5, 16.2], [-5.52, 3.67, 16.39], [-2.76, 4.89, 17.58], [-6.07, 6.06, 17.77], [-5.15, 2.87, 17.91], [-3.71, 1.87, 17.96], [-1.03, 1.86, 18.18], [-5.01, 4.18, 19.07], [-4.28, 6.58, 19.11], [-3.35, 5.06, 19.45], [-2.47, 1.75, 19.45], [-2.42, 3.54, 19.79], [-1.69, 5.94, 19.84], [-3.9, 1.64, 20.73], [-1.22, 1.63, 20.94], [-5.31, 0.63, 20.99], [-6.16, 4.06, 21.13], [-3.99, 5.17, 21.29], [-6.61, 6.44, 22.5], [-2.67, 1.08, 22.73], [-3.62, 4.44, 22.85], [-2.18, 3.45, 22.85], [-5.08, 3.56, 23.3], [-3.45, 5.85, 23.86], [-1.03, 1.61, 24.2], [-7.19, 6.64, 24.22], [-6.56, 3.3, 24.56], [-6.49, 5.17, 25.1], [-3.89, 0.92, 24.75], [-2.71, 3.37, 25.53], [-5.41, 2.9, 26.04], [-3.75, 2.04, 26.14], [-4.2, 5.25, 25.94], [-1.3, 1.89, 27.23], [-8.61, 0.92, 6.83], [-9.19, 2.8, 7.9], [-10.05, 6.35, 7.99], [-8.65, 5.21, 8.0], [-11.3, 5.15, 8.33], [-8.07, 0.82, 9.42], [-7.31, 3.25, 9.03], [-6.57, 1.82, 9.79], [-7.33, 5.15, 9.32], [-11.02, 0.38, 9.64], [-10.37, 2.69, 9.99], [-8.7, 4.96, 10.77], [-11.66, 5.05, 11.01], [-10.19, 4.09, 11.06], [-9.37, 0.79, 11.23], [-7.12, 2.13, 11.5], [-9.87, 3.32, 12.65], [-7.66, 4.5, 12.84], [-6.74, 1.3, 12.98], [-10.82, 0.31, 13.03], [-8.14, 0.29, 13.24], [-6.6, 2.62, 14.14], [-11.39, 5.02, 14.18], [-10.46, 3.5, 14.52], [-9.58, 0.18, 14.52], [-9.53, 1.97, 14.86], [-8.8, 4.38, 14.9], [-11.02, 0.08, 15.8], [-8.33, 0.06, 16.01], [-8.66, 5.69, 16.06], [-7.74, 2.5, 16.2], [-11.05, 3.67, 16.39], [-8.29, 4.89, 17.58], [-11.6, 6.06, 17.77], [-10.68, 2.87, 17.91], [-9.24, 1.87, 17.96], [-6.56, 1.86, 18.18], [-10.54, 4.18, 19.07], [-9.81, 6.58, 19.11], [-8.88, 5.06, 19.45], [-7.99, 1.75, 19.45], [-7.94, 3.54, 19.79], [-7.21, 5.94, 19.84], [-9.43, 1.64, 20.73], [-6.75, 1.63, 20.94], [-10.84, 0.63, 20.99], [-11.68, 4.06, 21.13], [-9.46, 5.19, 21.31], [-10.46, 0.02, 22.57], [-8.34, 1.14, 22.81], [-9.12, 4.39, 22.84], [-7.61, 3.48, 22.91], [-10.49, 3.36, 23.12], [-8.88, 5.8, 23.88], [-6.52, 1.46, 24.21], [-0.03, 0.08, 24.42], [-1.02, 3.39, 24.42], [-11.85, 5.17, 24.45], [-9.49, 1.01, 24.98], [-8.2, 3.33, 25.45], [-10.92, 3.5, 25.91], [-9.48, 2.38, 26.19], [-10.07, 5.69, 25.81], [-2.26, 6.4, 26.14], [-4.25, 6.26, 39.29], [-5.53, 4.03, 39.19], [-2.08, 5.17, 39.2], [-6.79, 5.43, 37.68], [-2.96, 4.88, 37.67], [-4.65, 4.33, 37.67], [-4.25, 6.26, 36.11], [-5.5, 4.05, 36.09], [-2.11, 5.15, 36.09], [-6.79, 5.43, 34.53], [-2.96, 4.88, 34.53], [-4.65, 4.33, 34.53], [-4.25, 6.26, 32.96], [-5.5, 4.05, 32.96], [-2.11, 5.15, 32.96], [-6.79, 5.44, 31.38], [-2.96, 4.88, 31.4], [-4.66, 4.32, 31.4], [-4.26, 6.26, 29.78], [-5.52, 4.05, 29.83], [-2.1, 5.15, 29.83], [-6.84, 5.37, 28.14], [-2.99, 4.79, 28.4], [-4.64, 4.38, 28.38], [-3.36, 2.95, 39.29], [-4.65, 0.72, 39.19], [-1.2, 1.86, 39.2], [-5.91, 2.12, 37.68], [-2.08, 1.57, 37.67], [-3.77, 1.01, 37.67], [-3.36, 2.95, 36.11], [-4.62, 0.74, 36.09], [-1.23, 1.84, 36.09], [-5.91, 2.12, 34.53], [-2.08, 1.57, 34.53], [-3.77, 1.01, 34.53], [-3.37, 2.94, 32.97], [-4.62, 0.74, 32.94], [-1.23, 1.84, 32.95], [-5.91, 2.12, 31.38], [-2.07, 1.57, 31.37], [-3.77, 1.02, 31.34], [-3.38, 2.96, 29.83], [-4.65, 0.76, 29.68], [-1.23, 1.84, 29.82], [-5.96, 2.21, 28.07], [-2.1, 1.53, 28.33], [-3.73, 1.1, 28.14], [-9.33, 4.6, 39.29], [-10.61, 2.38, 39.19], [-7.17, 3.51, 39.2], [-11.87, 3.78, 37.68], [-8.05, 3.22, 37.67], [-9.73, 2.67, 37.67], [-9.33, 4.6, 36.11], [-10.58, 2.4, 36.09], [-7.19, 3.49, 36.09], [-11.87, 3.78, 34.53], [-8.04, 3.22, 34.53], [-9.73, 2.67, 34.53], [-9.33, 4.6, 32.96], [-10.59, 2.39, 32.94], [-7.2, 3.5, 32.96], [-11.87, 3.78, 31.38], [-8.05, 3.23, 31.39], [-9.74, 2.66, 31.35], [-9.34, 4.6, 29.76], [-10.6, 2.36, 29.71], [-7.18, 3.51, 29.84], [-11.9, 3.75, 28.01], [-8.01, 3.22, 28.37], [-9.6, 2.63, 28.25], [-8.45, 1.29, 39.29], [-11.5, 5.69, 39.19], [-6.29, 0.2, 39.2], [-10.99, 0.46, 37.68], [-8.93, 6.54, 37.67], [-10.62, 5.98, 37.67], [-8.45, 1.29, 36.11], [-11.47, 5.71, 36.09], [-6.31, 0.18, 36.09], [-10.99, 0.46, 34.53], [-8.93, 6.54, 34.53], [-10.62, 5.98, 34.53], [-8.45, 1.29, 32.96], [-11.47, 5.71, 32.95], [-6.31, 0.18, 32.94], [-10.99, 0.45, 31.39], [-8.92, 6.54, 31.36], [-10.62, 5.98, 31.38], [-8.44, 1.27, 29.79], [-11.48, 5.71, 29.8], [-6.31, 0.18, 29.74], [-11.07, 0.3, 28.0], [-8.97, 6.53, 28.23], [-10.63, 6.0, 28.31]], "largest_force_eV_per_A": 0.065}, "notes_on_the_results": {"warnings": ["The joined cell has rearranged, moving an atom of O in CaGe₂O₅ by 3.4 Å, and another search could end elsewhere.", "The crystals have begun to react or mix, and the values include that. These atoms have lost at least half of their shortest bonds to their own crystal, and are bonded to the other: 1 O of CaGe₂O₅ (from Ge to B)."]}, "run_times": ["structure search with the learned potential PET-MAD and D3 (224 atoms): 916 s on 16 vCPUs (AMD EPYC).", "r²SCAN+rVV10 potentials and edges of a bulk crystal in our DFT code (16 atoms): 7 s on 16 vCPUs (AMD EPYC).", "HSE06 band edges of a bulk crystal in our DFT code (16 atoms): 16 s on 16 vCPUs (AMD EPYC).", "r²SCAN+rVV10 relaxation of a slab in our DFT code, 7 runs (96 to 224 atoms): 130 to 2,241 s each on 16 vCPUs (AMD EPYC).", "r²SCAN+rVV10 single point of a slab in our DFT code, 3 runs (224 atoms): 464 to 792 s each on 60 vCPUs (Intel Xeon).", "r²SCAN+rVV10 single point of a slab in our DFT code, 4 runs (96 to 128 atoms): 109 to 466 s each on 16 vCPUs (AMD EPYC, Intel Xeon)."]}